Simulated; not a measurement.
{"material": "Pm-3m HfIr₃(100) on I4/mmm Ba₃In₂O₆(001)", "family": "metals on semiconductors and insulators", "design": {"substrate": "Ba3In2O6", "film": "HfIr3", "fit": 1}, "method": "One abrupt interface between two stoichiometric slabs in vacuum, at 0 K, with the film strained to the substrate. Each crystal was relaxed beforehand in r²SCAN+rVV10 in VASP. The learned potential PET-MAD ranked its faces and endings, and with D3 chose the arrangement, and but for a ferromagnet set the film's thinning and inner displacements and each slab's far face, which DFT holds as they are. r²SCAN+rVV10 in our DFT code (PAW, 480 eV, dipole correction) relaxed up to 6 Å on each side of the interface, and the same atoms of each slab alone, for up to three pairs of endings. The values are those of the pair with the highest work of separation less what its two cuts cost in the potential. Band edges are those of the unstrained bulk crystals in HSE06, plus any spin–orbit shift from r²SCAN in VASP, lined up by the atoms' potentials in each slab's middle, and followed to the interface along any field there.", "check_against_measurements": {"summary": "The barriers were compared with published measurements on 249 pairs, whatever face was measured and with a pair's two barriers related by its measured gap, and were 0.45 eV off for electrons and 0.53 for holes (root mean square), with the largest misses on wide gaps. Their differences between two substrates under one metal beat predicting none, though for electrons only narrowly without the gaps of over 5 eV, but those between two metals on one substrate didn't: they were 0.44 eV off against 0.38, though 70% of those measured at 0.2 eV or more had the right sign. The works were compared with those of 62 pairs, mostly from liquid drops on ceramics or glass and then raised by 28% (the median by which the solid metals' calculated surface energies exceed their liquids' measured surface tensions), and were 0.76 J/m² too high on average, most of all on nitrides, SiC and diamond, and their differences were worse than predicting none (1.04 against 0.54 J/m²). The dipole is unchecked. Where two metals' barriers were calculated to differ by 0.65 eV or more, the measured difference was typically a third of that, so a ranking of metals is the calculation's, and may not hold in real contacts. The 25 electron barriers that were calculated at 0.6 eV or less, with 1.5 eV or more for holes, were 0.5 eV too low on average. About a fifth of the library was added after this comparison: most of its magnets, ordered alloys and semimetals, every crystal of over 24 atoms, and those with Pr, Nd or a noble gas. Eleven electron barriers with those metals, seven of them Cr's, were then 0.77 eV off, or 0.43 without Cr on BN, which was 2.2 eV too low. Three more were stopped unfinished.", "properties": {"electron barrier": {"bar": "missed, with an error in a change of substrate of 0.63 eV, against a bar of 0.40 and 1.31 for predicting no change", "least_change_taken_as_resolved": "0.65 eV"}, "hole barrier": {"bar": "missed, with an error in a change of substrate of 0.80 eV, against a bar of 0.40 and 1.71 for predicting no change", "least_change_taken_as_resolved": "0.8 eV"}}, "failed": {"a barrier's change between two metals on one substrate": "an error of 0.44 eV, against a bar of 0.40 and 0.38 for predicting no change", "work of separation": "an error in a change of 1.04 J/m², against a bar of 0.45 and 0.54 for predicting no change"}}, "known_limit": "Against measurements of liquid metals on crystals with a gap, this method's works of separation did worse than predicting no change. They are those of ideal, clean faces, and can be many times the measured ones, above all on diamond, SiC and nitrides. Where a line on other endings gives only their values, their warnings weren't printed. Such an ending may have a field, charge in its bands, next to no gap or rearranged atoms, as about half of those in a test of junctions did. Our DFT code often warns that a k-mesh, which is shifted off Γ, lacks the crystal's symmetry. For 107 bulk crystals with that warning, the HSE06 gaps were within 0.1 eV of VASP's. Its effect on the slabs is untested.", "warnings": ["Nothing tests whether the two crystals would react, or whether this interface could be grown. Other faces, endings or oxygen contents can give very different values."], "caution": "Some of these results are doubtful; see the notes after them.", "substrate": {"formula": "Ba3In2O6", "space_group": "I4/mmm", "lattice_lengths_A": [4.193, 4.193, 21.545], "face": "(001)", "cells_in_the_ending": 1, "outer_planes_before_relaxing": "O, Ba at 0.3 Å, In at 2.1 Å, O₂ at 2.5 Å", "hse06_gap_eV": 2.12, "spin_orbit_coupling_included": true, "bare_ionisation_energy_eV": 5.0, "bare_electron_affinity_eV": 2.89}, "film": {"formula": "HfIr3", "space_group": "Pm-3m", "lattice_lengths_A": [3.926, 3.926, 3.926], "face": "(100)", "cells_in_the_ending": 1, "outer_planes_before_relaxing": "HfIr, Ir₂ at 2.0 Å", "bare_work_function_eV": 4.96}, "fit": "5 cells of HfIr₃(100) on 4 of Ba₃In₂O₆(001), with [02-1] along [010], in 70.3 Å² and 192 atoms; the film is strained by −4.5% and −4.5% in the plane and +3.7% along its normal", "values": {"electron_barrier_eV": -0.43, "hole_barrier_eV": 2.55, "work_of_separation_J_per_m2": 1.96, "shortest_distance_across_A": 1.99, "interface_dipole_eV": 2.51}, "standard_errors": {"electron_barrier_eV": 0.43, "hole_barrier_eV": 0.43}, "definitions": {"electron_barrier_eV": "The substrate's conduction edge less the Fermi level.", "hole_barrier_eV": "The Fermi level less the substrate's valence edge.", "work_of_separation_J_per_m2": "The energy to part the interface into two relaxed slabs, with the film still strained.", "shortest_distance_across_A": "The shortest distance between an atom of the substrate and one of the film.", "interface_dipole_eV": "How far joining raises the film's levels against the substrate's, from where a common vacuum level puts them.", "standard_errors": "Rough allowances for tied endings, a field in a slab or charge in r²SCAN's bands. They aren't statistical, and leave out the method's own error."}, "search": ["the learned potential PET-MAD, with D3's dispersion, relaxed 32 placings of 2 pairs of endings, and has a work of separation of 1.94 J/m² for this one", "Ba₃In₂O₆ ends, before relaxing and in one cell of its face, in O, Ba at 0.3 Å, In at 2.1 Å, O₂ at 2.5 Å", "HfIr₃ ends, before relaxing and in one cell of its face, in HfIr, Ir₂ at 2.0 Å"], "other_endings": ["in the same DFT with HfIr₃ ending in Ir₂, HfIr at 2.0 Å, which ranks 0.83 J/m² behind: electron barrier 0.09 eV, hole barrier 2.02 eV, dipole +2.16 eV and work of separation 1.15 J/m²"], "bonding": "shortest distance across 1.99 Å (Hf–O, the film's atom first); contacts within 1.17 times their covalent radii and 0.7 Å of both atoms' shortest: Hf–O 5.7 per nm² at 1.99 Å, Hf–Ba 1.4 per nm² at 3.35 Å, Ir–Ba 7.1 per nm² at 3.48–3.58 Å", "structure": {"cell_A": [[8.385, 0.0, 0.0], [0.0, 8.385, 0.0], [0.0, 0.0, 56.0]], "symbols": "O Ba In O O Ba O O In Ba O O Ba In O O Ba O O In Ba O O Ba In O O Ba O O In Ba O O Ba In O O Ba O O In Ba O O Ba In O O Ba O O In Ba O O Ba In O O Ba O O In Ba O O Ba In O O Ba O O In Ba O O Ba In O O Ba O O In Ba O O Ba In O O Ba O O In Ba O O Ba In O O Ba O O In Ba O O Ba In O O Ba O O In Ba O O Ba In O O Ba O O In Ba O Ir Ir Hf Ir Ir Ir Hf Ir Ir Ir Hf Ir Ir Ir Hf Ir Ir Ir Hf Ir Ir Ir Hf Ir Ir Ir Hf Ir Ir Ir Hf Ir Ir Ir Hf Ir Ir Ir Hf Ir Ir Ir Hf Ir Ir Ir Hf Ir Ir Ir Hf Ir Ir Ir Hf Ir Ir Ir Hf Ir", "substrate_atoms": 132, "positions_from_the_learned_potential_A": [[2.09, 2.1, 6.53], [0.0, 8.38, 6.85], [2.1, 2.1, 8.59], [2.1, 0.0, 8.99], [8.38, 2.1, 8.99], [8.38, 8.38, 10.8], [2.1, 0.0, 12.61], [0.0, 2.1, 12.61], [2.1, 2.1, 13.01], [0.0, 0.0, 14.75], [2.1, 2.1, 15.09], [0.0, 0.0, 17.3], [2.1, 2.1, 17.64], [4.19, 4.19, 19.38], [0.0, 2.1, 19.77], [2.1, 0.0, 19.77], [2.1, 2.1, 21.58], [0.0, 2.1, 23.39], [2.1, 0.0, 23.39], [0.0, 0.0, 23.78], [2.1, 2.1, 25.52], [4.19, 4.19, 25.86], [2.1, 2.1, 28.07], [0.0, 0.0, 28.41], [2.1, 2.1, 30.15], [2.1, 0.0, 30.55], [0.0, 2.1, 30.55], [8.38, 0.01, 32.29], [2.04, 8.35, 34.37], [0.03, 2.05, 34.38], [2.15, 2.08, 34.54], [4.2, 4.2, 36.05], [2.55, 2.07, 36.67], [2.09, 6.29, 6.53], [0.0, 4.19, 6.85], [2.1, 6.29, 8.59], [2.1, 4.19, 8.99], [8.38, 6.29, 8.99], [8.38, 4.19, 10.8], [2.1, 4.19, 12.61], [0.0, 6.29, 12.61], [2.1, 6.29, 13.01], [0.0, 4.19, 14.75], [2.1, 6.29, 15.09], [0.0, 4.19, 17.3], [2.1, 6.29, 17.64], [4.19, 8.39, 19.38], [0.0, 6.29, 19.77], [2.1, 4.19, 19.77], [2.1, 6.29, 21.58], [0.0, 6.29, 23.39], [2.1, 4.19, 23.39], [0.0, 4.19, 23.78], [2.1, 6.29, 25.52], [4.19, 8.39, 25.86], [2.1, 6.29, 28.07], [0.0, 4.19, 28.41], [2.1, 6.29, 30.15], [2.1, 4.19, 30.55], [0.0, 6.29, 30.55], [8.38, 4.19, 32.26], [2.06, 4.16, 34.12], [8.35, 6.34, 34.35], [2.08, 6.24, 34.51], [4.18, 8.37, 36.16], [2.08, 5.88, 36.64], [6.28, 2.1, 6.53], [4.19, 8.38, 6.85], [6.29, 2.1, 8.59], [6.29, 0.0, 8.99], [4.19, 2.1, 8.99], [4.19, 8.38, 10.8], [6.29, 0.0, 12.61], [4.19, 2.1, 12.61], [6.29, 2.1, 13.01], [4.19, 0.0, 14.75], [6.29, 2.1, 15.09], [4.19, 0.0, 17.3], [6.29, 2.1, 17.64], [8.39, 4.19, 19.38], [4.19, 2.1, 19.77], [6.29, 0.0, 19.77], [6.29, 2.1, 21.58], [4.19, 2.1, 23.39], [6.29, 0.0, 23.39], [4.19, 0.0, 23.78], [6.29, 2.1, 25.52], [8.39, 4.19, 25.86], [6.29, 2.1, 28.07], [4.19, 0.0, 28.41], [6.29, 2.1, 30.15], [6.29, 0.0, 30.55], [4.19, 2.1, 30.55], [4.19, 0.0, 32.26], [6.33, 0.03, 34.36], [4.23, 2.07, 34.12], [6.3, 2.15, 34.53], [8.38, 4.21, 36.16], [6.32, 2.54, 36.66], [6.28, 6.29, 6.53], [4.19, 4.19, 6.85], [6.29, 6.29, 8.59], [6.29, 4.19, 8.99], [4.19, 6.29, 8.99], [4.19, 4.19, 10.8], [6.29, 4.19, 12.61], [4.19, 6.29, 12.61], [6.29, 6.29, 13.01], [4.19, 4.19, 14.75], [6.29, 6.29, 15.09], [4.19, 4.19, 17.3], [6.29, 6.29, 17.64], [8.39, 8.39, 19.38], [4.19, 6.29, 19.77], [6.29, 4.19, 19.77], [6.29, 6.29, 21.58], [4.19, 6.29, 23.39], [6.29, 4.19, 23.39], [4.19, 4.19, 23.78], [6.29, 6.29, 25.52], [8.39, 8.39, 25.86], [6.29, 6.29, 28.07], [4.19, 4.19, 28.41], [6.29, 6.29, 30.15], [6.29, 4.19, 30.55], [4.19, 6.29, 30.55], [4.19, 4.19, 32.25], [6.32, 4.22, 34.1], [4.16, 6.32, 34.11], [6.24, 6.3, 34.5], [8.36, 8.37, 36.23], [5.9, 6.32, 36.63], [5.89, 5.04, 49.47], [3.38, 5.88, 49.47], [5.05, 6.72, 47.46], [4.21, 4.2, 47.49], [5.89, 5.04, 45.45], [3.38, 5.88, 45.45], [5.07, 6.69, 43.45], [4.21, 4.2, 43.4], [5.93, 4.93, 41.33], [3.48, 5.91, 41.34], [5.59, 6.37, 38.64], [4.21, 4.21, 39.37], [7.57, 1.68, 49.47], [5.05, 2.52, 49.47], [6.73, 3.36, 47.46], [5.89, 0.85, 47.49], [7.57, 1.69, 45.45], [5.05, 2.52, 45.45], [6.7, 3.34, 43.44], [5.89, 0.83, 43.43], [7.44, 1.7, 41.29], [4.95, 2.49, 41.32], [6.38, 2.84, 38.66], [5.5, 0.54, 39.39], [2.54, 3.36, 49.47], [0.02, 4.2, 49.47], [1.7, 5.04, 47.46], [0.86, 2.52, 47.49], [2.54, 3.36, 45.45], [0.02, 4.2, 45.45], [1.73, 5.06, 43.44], [0.84, 2.52, 43.43], [2.5, 3.47, 41.33], [0.02, 4.2, 41.54], [2.03, 5.56, 38.65], [0.56, 2.91, 39.4], [4.22, 0.01, 49.47], [1.7, 0.84, 49.47], [3.37, 1.69, 47.46], [2.54, 7.56, 47.49], [4.22, 0.01, 45.45], [1.7, 0.85, 45.45], [3.35, 1.72, 43.44], [2.54, 7.57, 43.43], [4.22, 0.01, 41.54], [1.71, 0.98, 41.28], [2.86, 2.02, 38.67], [2.93, 7.84, 39.41], [0.86, 6.71, 49.47], [6.73, 7.55, 49.47], [0.02, 0.01, 47.46], [7.57, 5.88, 47.49], [0.86, 6.72, 45.45], [6.73, 7.56, 45.45], [0.02, 0.01, 43.32], [7.59, 5.88, 43.43], [1.0, 6.7, 41.29], [6.72, 7.42, 41.29], [0.02, 0.01, 39.5], [7.86, 5.49, 39.4]], "relaxed_positions_A": [[2.09, 2.1, 6.53], [0.0, 8.38, 6.85], [2.1, 2.1, 8.59], [2.1, 0.0, 8.99], [8.38, 2.1, 8.99], [8.38, 8.38, 10.8], [2.1, 0.0, 12.61], [0.0, 2.1, 12.61], [2.1, 2.1, 13.01], [0.0, 0.0, 14.75], [2.1, 2.1, 15.09], [0.0, 0.0, 17.3], [2.1, 2.1, 17.64], [4.19, 4.19, 19.38], [0.0, 2.1, 19.77], [2.1, 0.0, 19.77], [2.1, 2.1, 21.58], [0.0, 2.1, 23.39], [2.1, 0.0, 23.39], [0.0, 0.0, 23.78], [2.1, 2.1, 25.52], [4.19, 4.19, 25.86], [2.1, 2.1, 28.07], [0.0, 0.0, 28.41], [2.1, 2.1, 30.15], [2.1, 0.0, 30.55], [0.0, 2.1, 30.55], [8.39, 0.0, 32.29], [2.06, 8.36, 34.37], [0.03, 2.06, 34.37], [2.14, 2.08, 34.45], [4.2, 4.19, 36.0], [2.49, 2.11, 36.64], [2.09, 6.29, 6.53], [0.0, 4.19, 6.85], [2.1, 6.29, 8.59], [2.1, 4.19, 8.99], [8.38, 6.29, 8.99], [8.38, 4.19, 10.8], [2.1, 4.19, 12.61], [0.0, 6.29, 12.61], [2.1, 6.29, 13.01], [0.0, 4.19, 14.75], [2.1, 6.29, 15.09], [0.0, 4.19, 17.3], [2.1, 6.29, 17.64], [4.19, 8.39, 19.38], [0.0, 6.29, 19.77], [2.1, 4.19, 19.77], [2.1, 6.29, 21.58], [0.0, 6.29, 23.39], [2.1, 4.19, 23.39], [0.0, 4.19, 23.78], [2.1, 6.29, 25.52], [4.19, 8.39, 25.86], [2.1, 6.29, 28.07], [0.0, 4.19, 28.41], [2.1, 6.29, 30.15], [2.1, 4.19, 30.55], [0.0, 6.29, 30.55], [8.39, 4.19, 32.27], [2.07, 4.16, 34.12], [8.36, 6.33, 34.36], [2.09, 6.25, 34.44], [4.2, 8.38, 36.11], [2.12, 5.91, 36.64], [6.28, 2.1, 6.53], [4.19, 8.38, 6.85], [6.29, 2.1, 8.59], [6.29, 0.0, 8.99], [4.19, 2.1, 8.99], [4.19, 8.38, 10.8], [6.29, 0.0, 12.61], [4.19, 2.1, 12.61], [6.29, 2.1, 13.01], [4.19, 0.0, 14.75], [6.29, 2.1, 15.09], [4.19, 0.0, 17.3], [6.29, 2.1, 17.64], [8.39, 4.19, 19.38], [4.19, 2.1, 19.77], [6.29, 0.0, 19.77], [6.29, 2.1, 21.58], [4.19, 2.1, 23.39], [6.29, 0.0, 23.39], [4.19, 0.0, 23.78], [6.29, 2.1, 25.52], [8.39, 4.19, 25.86], [6.29, 2.1, 28.07], [4.19, 0.0, 28.41], [6.29, 2.1, 30.15], [6.29, 0.0, 30.55], [4.19, 2.1, 30.55], [4.19, 0.0, 32.27], [6.33, 0.03, 34.36], [4.23, 2.07, 34.11], [6.31, 2.14, 34.44], [8.39, 4.2, 36.11], [6.28, 2.48, 36.64], [6.28, 6.29, 6.53], [4.19, 4.19, 6.85], [6.29, 6.29, 8.59], [6.29, 4.19, 8.99], [4.19, 6.29, 8.99], [4.19, 4.19, 10.8], [6.29, 4.19, 12.61], [4.19, 6.29, 12.61], [6.29, 6.29, 13.01], [4.19, 4.19, 14.75], [6.29, 6.29, 15.09], [4.19, 4.19, 17.3], [6.29, 6.29, 17.64], [8.39, 8.39, 19.38], [4.19, 6.29, 19.77], [6.29, 4.19, 19.77], [6.29, 6.29, 21.58], [4.19, 6.29, 23.39], [6.29, 4.19, 23.39], [4.19, 4.19, 23.78], [6.29, 6.29, 25.52], [8.39, 8.39, 25.86], [6.29, 6.29, 28.07], [4.19, 4.19, 28.41], [6.29, 6.29, 30.15], [6.29, 4.19, 30.55], [4.19, 6.29, 30.55], [4.19, 4.19, 32.25], [6.32, 4.22, 34.11], [4.17, 6.32, 34.11], [6.25, 6.3, 34.44], [8.39, 8.38, 36.15], [5.92, 6.28, 36.64], [5.88, 5.03, 49.55], [3.37, 5.87, 49.55], [5.04, 6.71, 47.54], [4.21, 4.2, 47.57], [5.88, 5.04, 45.53], [3.37, 5.88, 45.53], [5.07, 6.68, 43.47], [4.21, 4.2, 43.46], [5.94, 4.96, 41.36], [3.44, 5.94, 41.36], [5.67, 6.34, 38.62], [4.2, 4.2, 39.48], [7.56, 1.68, 49.55], [5.04, 2.52, 49.55], [6.72, 3.36, 47.54], [5.88, 0.84, 47.57], [7.56, 1.68, 45.53], [5.04, 2.52, 45.53], [6.69, 3.33, 43.48], [5.88, 0.83, 43.49], [7.46, 1.69, 41.34], [4.97, 2.46, 41.36], [6.34, 2.73, 38.62], [5.47, 0.47, 39.42], [2.53, 3.36, 49.55], [0.01, 4.19, 49.55], [1.69, 5.04, 47.54], [0.85, 2.52, 47.57], [2.53, 3.36, 45.53], [0.01, 4.2, 45.53], [1.73, 5.06, 43.48], [0.84, 2.52, 43.49], [2.47, 3.44, 41.36], [0.01, 4.2, 41.62], [2.06, 5.66, 38.62], [0.48, 2.93, 39.42], [4.21, 0.0, 49.55], [1.69, 0.84, 49.55], [3.37, 1.68, 47.54], [2.53, 7.55, 47.57], [4.21, 0.01, 45.53], [1.69, 0.84, 45.53], [3.34, 1.72, 43.48], [2.53, 7.56, 43.49], [4.21, 0.01, 41.62], [1.7, 0.95, 41.34], [2.74, 2.06, 38.62], [2.94, 7.92, 39.42], [0.85, 6.71, 49.55], [6.72, 7.55, 49.55], [0.01, 0.0, 47.54], [7.56, 5.87, 47.57], [0.85, 6.71, 45.53], [6.72, 7.55, 45.53], [0.01, 0.01, 43.37], [7.57, 5.87, 43.49], [0.95, 6.71, 41.34], [6.72, 7.45, 41.34], [0.01, 0.01, 39.51], [7.93, 5.46, 39.42]], "largest_force_eV_per_A": 0.048}, "notes_on_the_results": {"warnings": ["The Fermi level has reached r²SCAN's own conduction band, whose carriers hold it back, so the barriers are less sure. The edges are read just behind the relaxed atoms.", "A negative barrier's size isn't reliable, since the edges were corrected after the charge had settled, and the k-mesh misses the band's extremum. It means that there is little or no barrier, and that the other is about the gap."]}, "run_times": ["structure search with the learned potential PET-MAD and D3 (192 atoms): 321 s on 16 vCPUs (AMD EPYC).", "r²SCAN+rVV10 potentials and edges of a bulk crystal in our DFT code (11 atoms): 12 s on 16 vCPUs (AMD EPYC).", "HSE06 band edges of a bulk crystal in our DFT code (11 atoms): 8 s on 16 vCPUs (AMD EPYC).", "r²SCAN+rVV10 relaxation of a slab in our DFT code, 5 runs (60 to 192 atoms): 81 to 1,283 s each on 16 vCPUs (AMD EPYC, Intel Xeon).", "r²SCAN+rVV10 single point of a slab in our DFT code, 2 runs (192 atoms): 344 to 423 s each on 60 vCPUs (AMD EPYC).", "r²SCAN+rVV10 single point of a slab in our DFT code, 3 runs (60 to 132 atoms): 32 to 174 s each on 16 vCPUs (AMD EPYC, Intel Xeon)."]}